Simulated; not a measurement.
{"formula": "Cs3Al2P3", "space_group": "P2_1/m", "property": "orbital make-up of the electronic states", "method": {"name": "r²SCAN+rVV10, with Löwdin's projections of the states", "program": "our DFT code", "known_error": "In our tests on 61 crystals, our DFT code and VASP agreed within 0.05 eV on a centre and 1 point on a share nine times in ten, but another choice of orbitals often changes a share by 10 to 60% of itself, and typically moves a centre by 0.1 eV, or by 0.3 for an early metal's d and 0.7 for a metal's p."}, "notes": ["Our DFT code projects the states on free atoms' orbitals, made orthogonal by Löwdin's method, and our own script averages over energy, so counts and shares are approximate.", "A shell's centre is the mean energy of the middle 80% of its filled states, over all its element's atoms, and its marks are the means around their 10% and 90% points. Its count includes its share of the bonds, so a formally empty shell has one too.", "Energies are from the valence-band top, and states are counted down to −17 eV. A shell may have gaps between its marks, so its centre is a mean and needn't be a level. Weight in a distant band can pull a mark far out, and the centre too.", "The shares of the highest filled and the lowest empty state are means over any states that are degenerate with them. Those within 0.3 eV can differ, since a flatter band nearby can outweigh that state.", "The empty d shell of Cs isn't projected on, so the other atoms' shares take in part of that weight.", "These states are calculated without spin–orbit coupling, which would split Cs 5p.", "The remaining notes are on the crystal's structure and ground state.", "The gap in r²SCAN+rVV10 is typically 20 to 30% too narrow, by our tests."], "caution": "Some of these results are doubtful; see the notes after them.", "values": {"filled_shells": {"Cs 5p": {"electrons_per_atom": 5.9, "centre_eV": -9.29, "lower_mark_eV": -10.2, "upper_mark_eV": -8.6}, "Al 3p": {"electrons_per_atom": 1.8, "centre_eV": null, "lower_mark_eV": null, "upper_mark_eV": -1.3}, "P 3p": {"electrons_per_atom": 4.3, "centre_eV": -1.65, "lower_mark_eV": -4.5, "upper_mark_eV": -0.3}}, "shares_within_0.3_eV_of_the_valence_band_top_percent": {"P 3p": 89, "Al 3p": 2, "the rest": 9}, "shares_within_0.3_eV_of_the_conduction_band_bottom_percent": {"Al 3p": 36, "P 3p": 6, "the rest": 59}, "shares_of_the_highest_filled_state_percent": {"P 3p": 89, "Al 3p": 1, "the rest": 10}, "shares_of_the_lowest_empty_state_percent": {"Al 3p": 40, "P 3p": 4, "the rest": 56}}, "structure": {"cell": {"a": 7.932, "b": 5.881, "c": 10.639, "beta": 109.47}, "sites": [["Cs", "2e", 0.0264, 0.25, 0.1463], ["Cs", "2e", 0.3486, 0.25, 0.9395], ["Cs", "2e", 0.9629, 0.25, 0.5954], ["Al", "4f", 0.4903, 0.5, 0.3512], ["P", "2e", 0.3338, 0.25, 0.4652], ["P", "2e", 0.6645, 0.25, 0.2726], ["P", "2e", 0.7025, 0.25, 0.8072]], "relaxed_in": "r²SCAN+rVV10", "starting_structure": "a guess, made by putting other elements into another crystal's structure, and relaxing or resizing it with learned potentials"}, "ground_state": {"method": "r²SCAN+rVV10", "program": "our DFT code", "energy_above_hull_meV_per_atom": 0, "magnetic_order": "none"}, "notes_on_the_results": {"notes": ["Part of Al 3p lies far down, among the s bands, which pull its lower mark down to −10.5 eV, and can pull its centre too, which comes out at −5.06 eV, so neither is given as a value.", "The highest energy at which Cs 5p holds most of the states is −8.26 eV, and the next band begins 2.95 eV above that.", "The rest of the states lies in shells that aren't named, such as most elements' outer s, or in no orbital, as between the atoms. At the conduction-band bottom it is so large that the named shells are a poor description. Most metals' empty p shells aren't projected on, so their neighbours' counts and shares take in part of that weight."]}, "run_times": {"this_property": ["Our DFT code, r²SCAN+rVV10 single point with density of states (16 atoms, 60 k-points, 480-point k-mesh for the density of states): 28 s on 16 vCPUs (AMD EPYC)."]}}